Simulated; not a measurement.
{"series": "Adsorption of single atoms on fluorinated α-Al₂O₃(0001), with 5.1 terminal F and 5.1 bridging F per nm²", "what_changes": "the element", "about": "These values are gathered from the members' own records, and the series may have further members that aren't given here. A pair of members is compared in the methods that have both. The methods disagree on it if two put it in opposite orders, each by more than any stated margin, and it's otherwise too close to tell if one is within that margin. Signs are counted likewise. A percentage is null where the mean size is within the margin. Agreement between methods doesn't show that they're right.", "quantities": [{"quantity": "adsorption energy, in eV", "methods_and_checks": ["Plane-wave PAW DFT, with one adsorbate in a periodic slab's cell. A learned potential proposed the poses, r²SCAN+rVV10 relaxed the best, and the other functionals took its lowest structure, which they relaxed again on metals and left as it was elsewhere, so another form may be lower in them. Each value is for the lowest structure found in which the adsorbate stays whole, counted from the clean slab and the free adsorbate, and is negative for binding. A member that reacted in every start, or in effect in its lowest structure, is missing. Reactions weren't searched for and no barrier was calculated, so a member with no remark on a lower product may be only metastable too. Members can also differ in their cell, as each one's coverage shows, and unlike surfaces in their slab's thickness and in how fully they're ended."], "members": [{"member": "H", "note": "0.7 per nm²; no bond to the surface; its class is unchecked against measurements", "r²SCAN+rVV10": -0.14, "rev-vdW-DF2": -0.11, "RPBE-D3": -0.05, "HSE06-D3": -0.03, "ωB97M-V": 0.06}, {"member": "N", "note": "0.7 per nm²; N bonded to the surface's Al at 1.89 Å, with 1 Al–O bond of the slab opened, reaching below the outermost atoms; its class is unchecked against measurements", "r²SCAN+rVV10": -0.15, "rev-vdW-DF2": -0.49, "RPBE-D3": -0.38, "HSE06-D3": -0.17, "ωB97M-V": -0.1}, {"member": "O", "note": "0.7 per nm²; O bonded to the surface's Al at 1.77 Å, with 1 Al–O bond of the slab opened, reaching below the outermost atoms; its class is unchecked against measurements", "r²SCAN+rVV10": -1.33, "rev-vdW-DF2": -1.7, "RPBE-D3": -1.35, "HSE06-D3": -1.12, "ωB97M-V": -1.24}, {"member": "F", "note": "0.7 per nm²; F bonded to the surface's Al at 1.68 Å, with 1 Al–F bond of the slab opened; its class is unchecked against measurements", "r²SCAN+rVV10": -1.39, "rev-vdW-DF2": -1.65, "RPBE-D3": -1.38, "HSE06-D3": -0.89, "ωB97M-V": -0.87}, {"member": "Cl", "note": "0.7 per nm²; Cl bonded to the surface's Al at 2.42 Å; its class is unchecked against measurements", "r²SCAN+rVV10": -0.59, "rev-vdW-DF2": -0.58, "RPBE-D3": -0.41, "HSE06-D3": -0.42, "ωB97M-V": -0.32}], "agreement": {"margin": 0.05, "all methods": {"on_each_member's_sign": {"agree": 4, "disagree": 1}, "on_each_pair's_order": {"agree": 7, "disagree": 1, "too_close_to_tell": 2}}, "rev-vdW-DF2 against r²SCAN+rVV10": {"on_each_member's_sign": {"agree": 5, "disagree": 0}, "on_each_pair's_order": {"agree": 8, "disagree": 0, "too_close_to_tell": 2}, "mean_difference": -0.186, "mean_absolute_difference_as_percent_of_the_mean_size": 28.1, "mean_absolute_difference_in_changes_between_members_as_percent_of_their_mean_size": 31.2}, "RPBE-D3 against r²SCAN+rVV10": {"on_each_member's_sign": {"agree": 4, "disagree": 0, "too_close_to_tell": 1}, "on_each_pair's_order": {"agree": 7, "disagree": 0, "too_close_to_tell": 3}, "mean_difference": 0.006, "mean_absolute_difference_as_percent_of_the_mean_size": 14.7, "mean_absolute_difference_in_changes_between_members_as_percent_of_their_mean_size": 25.3}, "HSE06-D3 against r²SCAN+rVV10": {"on_each_member's_sign": {"agree": 4, "disagree": 0, "too_close_to_tell": 1}, "on_each_pair's_order": {"agree": 8, "disagree": 1, "too_close_to_tell": 1}, "mean_difference": 0.194, "mean_absolute_difference_as_percent_of_the_mean_size": 28.1, "mean_absolute_difference_in_changes_between_members_as_percent_of_their_mean_size": 31.0}, "ωB97M-V against r²SCAN+rVV10": {"on_each_member's_sign": {"agree": 4, "disagree": 1}, "on_each_pair's_order": {"agree": 8, "disagree": 1, "too_close_to_tell": 1}, "mean_difference": 0.226, "mean_absolute_difference_as_percent_of_the_mean_size": 31.4, "mean_absolute_difference_in_changes_between_members_as_percent_of_their_mean_size": 30.4}}}]}